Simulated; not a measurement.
{"subject": "Segregation of C to the Σ3 (111)[1-10] symmetric tilt boundary of Ta (bcc)", "series": ["Guests at the Σ3 (111)[1-10] symmetric tilt boundary of Ta (bcc), in which the guest changes", "C at the grain boundaries of Ta (bcc), in which the boundary changes", "C at the Σ3 (111)[1-10] symmetric tilt boundary of bcc metals, in which the host changes"], "method": "Plane-wave PAW r²SCAN, at a cutoff of 390 eV, with no spin–orbit coupling, zero-point energy or entropy. The periodic cell has 118 sites and one guest for every 0.76 nm² of the boundary, 9.3 Å from its images. Its size is fixed, and its second boundary, whose atoms are held, is 14.3 Å away. The learned potential PET-MAD proposed forms at the boundary from 65 starts. r²SCAN relaxed 6 of those forms, mostly the likeliest to be lowest. The perfect crystal, in a cell of 128 sites, was searched likewise. The starts had the guest both on sites and in holes, and an atom that it replaces goes to the perfect crystal. A guest beside a vacancy wasn't tried, and a large one may lie lower there. Relaxations ran to 0.015 eV/Å, looser than the program's default, on 6 k-points with a Gaussian smearing of 0.25 eV. Each energy is a single point on 30 k-points, at a smearing of 0.15 eV, with a search for lower electronic states, extrapolated to no smearing. In those the program solves a few k-points and interpolates to the rest, which isn't its default, and the search's trials take a coarser mesh. The other cells' meshes are about as dense. The other methods are such single points on r²SCAN's lowest structures, scaled to their own volume of Ta: PBEsol (390 eV, lengths × 0.9924) and RPBE (390 eV, lengths × 1.0104). Neighbours are an element's atoms up to 1.25 times as far as its nearest. A Bader charge is left out where the program warned that the basins are ill-defined. A segregation energy is a form's energy less that of the guest's lowest form in the perfect crystal, so a negative one means that the boundary binds it. Whether the guest would dissolve or precipitate isn't tested.", "known_errors": "In our tests on 14 cases in metals, twice the area moved the lowest segregation energy by 0.04 eV on average (6% of the mean size, and at most 0.20 eV), and the change in the work of separation by 0.05 eV on average (5% of the mean size, and at most 0.39 eV). Harder searches on other potentials found a form over 0.05 eV lower, in the bulk or at the boundary, in none of 40 random cases, and on the faces in 1 of 40.", "lab_check": "This sort missed its lab check, of segregation energies in metals. Differences between guests' enthalpies in one metal were off by 0.43 eV, or 139% of their measured size. The median of three of our higher-energy boundaries stood for a polycrystal. Ours is the lowest site's energy at 0 K, while a measurement is made hot, and averages over many sites.", "clean_boundary": {"method": "r²SCAN", "crystal": "bcc", "sigma": 3, "disorientation_deg": 60.0, "energy_J_m2": 1.348, "excess_volume_A": 0.2, "work_of_separation_J_m2": 4.56, "roomiest_hole_radius_A": 2.12, "roomiest_hole_radius_in_the_bulk_A": 1.85, "repeat_in_coincidence_cells": 4, "found_by": "A search of 24,973 trials on interatomic potentials, ranked by the learned PET-MAD, varied the grains' slide, the boundary's number of atoms and its repeat, at the crystal's composition. r²SCAN relaxed the lowest candidates, and this is the lowest of those that ended soundly, or the simplest that ties with it."}, "in_the_perfect_crystal": [{"form": "interstitial", "r²SCAN": {"nearest_site_of_the_clean_cell_A": 1.65, "guest_to_neighbours_A": {"Ta": [2.05, 2.05, 2.22, 2.22, 2.22, 2.22]}, "guest_Voronoi_volume_A3": 10.1, "largest_move_of_the_host_A": 0.4, "guest_Bader_charge_e": -2.03}}], "at_the_boundary": [{"form": "interstitial, 4.2 Å from the plane", "such_places_per_nm2": 7.93, "r²SCAN": {"nearest_site_of_the_clean_cell_A": 1.82, "guest_to_neighbours_A": {"Ta": [2.12, 2.14, 2.19, 2.19, 2.22, 2.22]}, "guest_Voronoi_volume_A3": 10.5, "largest_move_of_the_host_A": 0.3, "segregation_energy_eV": -0.82}}, {"form": "interstitial, 1.4 Å from the plane", "such_places_per_nm2": 7.93, "r²SCAN": {"nearest_site_of_the_clean_cell_A": 1.88, "guest_to_neighbours_A": {"Ta": [2.11, 2.14, 2.15, 2.16, 2.2, 2.2]}, "guest_Voronoi_volume_A3": 10.3, "largest_move_of_the_host_A": 0.26, "segregation_energy_eV": -0.74}}, {"form": "interstitial, on the plane", "such_places_per_nm2": 3.96, "r²SCAN": {"nearest_site_of_the_clean_cell_A": 2.07, "guest_to_neighbours_A": {"Ta": [2.13, 2.13, 2.29, 2.29, 2.29, 2.42, 2.42]}, "guest_Voronoi_volume_A3": 10.7, "largest_move_of_the_host_A": 0.22, "guest_Bader_charge_e": -1.97, "segregation_energy_eV": -0.74}}, {"form": "interstitial, 1.4 Å from the plane", "such_places_per_nm2": 15.86, "r²SCAN": {"nearest_site_of_the_clean_cell_A": 1.68, "guest_to_neighbours_A": {"Ta": [2.11, 2.12, 2.19, 2.21, 2.25, 2.31]}, "guest_Voronoi_volume_A3": 10.9, "largest_move_of_the_host_A": 0.48, "guest_Bader_charge_e": -1.97, "segregation_energy_eV": -0.37}}, {"form": "interstitial, 4.3 Å from the plane", "such_places_per_nm2": 15.86, "r²SCAN": {"nearest_site_of_the_clean_cell_A": 1.61, "guest_to_neighbours_A": {"Ta": [2.06, 2.07, 2.18, 2.19, 2.23, 2.25]}, "guest_Voronoi_volume_A3": 10.1, "largest_move_of_the_host_A": 0.47, "segregation_energy_eV": 0.01}}, {"form": "in place of Ta, 3.0 Å from the plane (the tightest site)", "such_places_per_nm2": 2.64, "r²SCAN": {"site_without_the_guest": {"neighbours": "11 Ta at a mean 2.89 Å", "Voronoi_volume_A3": 16.9}, "guest_off_that_site_A": 1.2, "guest_to_neighbours_A": {"Ta": [2.11, 2.11, 2.2, 2.23, 2.27, 2.47]}, "guest_Voronoi_volume_A3": 11.8, "largest_move_of_the_host_A": 0.81, "guest_Bader_charge_e": -1.94, "segregation_energy_eV": 0.21}}], "lowest_form": {"segregation_energy_eV": {"r²SCAN": -0.82, "PBEsol": -0.84, "RPBE": -0.77}, "agreement": "The methods agree on the sign. In r²SCAN, PBEsol and RPBE the boundary binds the guest. They span 0.07 eV, or 8% of the largest."}, "cohesion": {"method": "The cell is parted at the weakest cut that was found for the clean boundary (others may be as weak) by 13 Å of vacuum, with a dipole correction, and relaxed. The change in the work of separation is the guest's energy on the faces less that in its lowest form at the boundary (Rice and Wang's measure), so a positive one strengthens it and a negative one embrittles it. This is ideal brittle parting, with no plasticity, and it matters only as far as the guest gathers there. r²SCAN relaxed 8 of the potential's forms on the faces.", "lab_check": "This sort passed its lab check, of the sign of a guest's effect on cohesion in metals. Most of those measurements are loose, and the size of the change is unchecked.", "doubts": ["Some of these results are doubtful; see the notes after them."], "with_the_guest_in_its_lowest_form_on_or_just_under_either_face": {"form": "3.4 Å beneath the outermost plane of a face, with one Ta site left empty 3.6 Å away", "r²SCAN": {"site_without_the_guest": {"neighbours": "7 Ta at a mean 2.90 Å"}, "guest_off_that_site_A": 3.63, "guest_to_neighbours_A": {"Ta": [2.07, 2.08, 2.18, 2.19, 2.24, 2.24]}, "guest_Voronoi_volume_A3": 10.2, "largest_move_of_the_host_A": 0.65, "guest_Bader_charge_e": -2.0, "change_in_work_function_eV": -0.1, "segregation_energy_eV": -0.09}, "change_in_work_of_separation_eV_per_guest": {"r²SCAN": 0.73, "PBEsol": 0.75, "RPBE": 0.71}, "at_this_coverage": {"r²SCAN": {"J_m2": 0.15, "percent_of_the_clean_work": 3.4}}, "agreement": "The methods agree on the sign. In r²SCAN, PBEsol and RPBE it raises the work of separation of the boundary. They span 0.04 eV, or 5% of the largest."}, "with_the_guest_left_where_that_cut_finds_it": "That cut misses the guest, which stays 4.4 Å under a face.", "notes_on_the_results": {"doubts": ["In r²SCAN, on the faces, the cell without the guest is magnetic, which may be an artefact."]}}, "structure": {"about": "The lowest form at the boundary, relaxed in r²SCAN, in Å, from the guest outwards. The boundary is normal to z.", "cell": [[9.347, 0.0, 0.0], [4.674, 8.095, 0.0], [0.0, 0.0, 28.55]], "atoms": "C 0.00 0.00 0.00; Ta 1.46 -0.84 -1.27; Ta -1.24 0.72 1.59; Ta -1.06 0.61 -1.81; Ta 1.29 -0.74 1.61; Ta 1.15 1.89 -0.12; Ta -1.06 -1.94 -0.13; Ta 1.27 2.07 2.71; Ta -1.16 -2.14 2.71; Ta -1.11 3.35 -1.07; Ta -3.45 -0.72 -1.07; Ta 1.20 -3.43 0.83; Ta 3.57 0.68 0.83; Ta -1.08 -2.07 -2.98; Ta 1.26 1.97 -2.98; Ta -3.44 1.99 -0.12; Ta -1.13 3.50 1.74; Ta -3.60 -0.77 1.74; Ta 0.31 -0.18 4.15; Ta 1.25 -3.48 -2.06; Ta 3.63 0.66 -2.06; Ta 1.26 -0.73 -4.01; Ta -3.42 -3.42 0.89; Ta -1.09 0.63 -4.79; Ta -2.64 -0.18 4.19; Ta -1.16 2.38 4.19; Ta -3.43 1.98 -2.98; Ta 3.56 3.34 -1.18; Ta 3.53 3.36 1.58; Ta -3.42 -3.42 -2.00; Ta -1.09 3.31 -3.93; Ta -3.41 -0.71 -3.93; Ta 3.51 0.47 4.19; Ta 1.35 -3.28 4.19; Ta -5.72 -2.09 -0.09; Ta 1.27 -3.42 -4.90; Ta 3.60 0.61 -4.90; Ta -1.14 -2.13 5.65; Ta 1.28 2.05 5.65; Ta -1.10 -2.11 -5.82; Ta 1.28 2.01 -5.82; Ta 3.57 3.33 -4.05; Ta 3.51 3.37 4.18; Ta -3.66 -3.29 4.15; Ta 5.73 2.09 2.73; Ta -5.83 -2.03 2.76; Ta 1.31 -0.75 6.62; Ta -5.74 -2.08 -2.99; Ta -3.46 -3.40 -4.86; Ta 1.21 -0.70 -6.83; Ta -1.14 0.66 6.86; Ta -3.46 2.00 -5.82; Ta -1.13 3.48 6.63; Ta -3.58 -0.76 6.63; Ta -1.09 0.63 -7.53; Ta -3.39 -0.70 -6.81; Ta -1.09 3.29 -6.81; Ta 3.54 0.69 7.49; Ta 1.17 -3.41 7.49; Ta -5.81 -2.04 5.60; Ta 5.77 2.06 5.66; Ta 3.54 3.36 6.77; Ta -5.76 -2.07 -5.86; Ta 1.35 -3.36 -7.67; Ta 3.59 0.51 -7.67; Ta -1.13 -2.01 8.47; Ta 1.18 1.98 8.47; Ta 3.58 3.33 -7.44; Ta -3.43 -3.41 7.49; Ta -1.10 -1.96 -8.64; Ta 1.15 1.94 -8.64; Ta -3.54 -3.35 -7.66; Ta -3.43 1.98 8.48; Ta -3.35 1.94 -8.64; Ta 1.24 -0.71 9.41; Ta -3.48 -0.71 9.41; Ta -1.12 3.37 9.41; Ta -1.10 0.64 -10.12; Ta 1.40 -0.81 -10.12; Ta -1.12 0.65 10.23; Ta -5.80 -2.05 8.45; Ta -5.77 -2.06 -8.70; Ta 3.55 3.35 9.51; Ta -3.60 -0.81 -10.12; Ta -1.10 3.53 -10.12; Ta 0.38 -3.91 -10.12; Ta 3.57 1.63 -10.12; Ta 3.55 0.65 10.36; Ta 1.21 -3.40 10.36; Ta -2.57 -3.91 -10.12; Ta -3.46 -3.40 10.36; Ta -1.12 -2.05 11.30; Ta 1.22 2.00 11.30; Ta -1.10 -1.96 -11.59; Ta 1.15 1.94 -11.59; Ta -3.46 2.00 11.31; Ta -3.35 1.94 -11.59; Ta 1.22 -0.70 12.25; Ta -3.45 -0.70 12.25; Ta -1.12 3.34 12.25; Ta -1.11 0.64 -12.71; Ta -5.79 -2.05 11.31; Ta -5.77 -2.06 -11.54; Ta 3.57 0.51 -12.57; Ta 1.34 -3.35 -12.57; Ta -1.11 0.64 13.10; Ta 3.56 3.34 12.38; Ta -3.55 -3.35 -12.57; Ta 1.20 -0.69 -13.42; Ta 3.56 0.62 13.20; Ta 1.24 -3.39 13.20; Ta 3.57 3.34 -12.80; Ta -1.11 3.30 -13.43; Ta -3.41 -0.69 -13.43; Ta -3.47 -3.39 13.20; Ta -1.11 -2.09 14.14; Ta 1.26 2.01 14.14; Ta -3.48 2.01 14.14; Ta -5.78 -2.06 14.16"}, "run_times": ["relaxations with the learned potential PET-MAD, which propose the guest's sites, 4 runs (118 to 128 atoms): 75 to 219 s each on 16 vCPUs (AMD EPYC).", "r²SCAN relaxation, 13 runs (118 to 129 atoms): 287 to 1,069 s each on 8 vCPUs (AMD EPYC, Intel Xeon).", "r²SCAN single point, with a search for lower electronic states, in the DFT code, 3 runs (118 to 129 atoms): 830 to 2,419 s each on 16 vCPUs (Intel Xeon, Intel Xeon 6975P-C, Intel Xeon Platinum 8488C).", "PBEsol stresses of the perfect crystal, for its lattice, in the DFT code (1 atoms): 38 s on 16 vCPUs (Intel Xeon).", "PBEsol single point, with a search for lower electronic states, in the DFT code, 7 runs (118 to 129 atoms): 17 to 73 s each on one H100.", "RPBE stresses of the perfect crystal, for its lattice, in the DFT code (1 atoms): 9 s on 16 vCPUs (Intel Xeon).", "RPBE single point, with a search for lower electronic states, in the DFT code, 7 runs (118 to 129 atoms): 18 to 79 s each on one H100.", "r²SCAN relaxation, in which at least one calculation stopped for want of memory: 788 s on 8 vCPUs (AMD EPYC).", "r²SCAN relaxation, 5 runs (118 to 119 atoms): 904 to 3,402 s each on 16 vCPUs (AMD EPYC 9755, Intel Xeon, Intel Xeon 6975P-C).", "r²SCAN single point, with a search for lower electronic states, in the DFT code, 10 runs (118 to 119 atoms): 64 to 236 s each on one H100.", "r²SCAN relaxation, 16 runs (117 to 119 atoms): 47 to 147 s each on one H100."]}